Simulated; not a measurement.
{"formula": "BaSrSiO4", "space_group": "P2_12_12_1", "property": "lattice thermal conductivity", "of": {"temperature_K": 300}, "method": {"name": "the phonons' Boltzmann equation with three-phonon, four-phonon and isotope scattering, and wave-like tunnelling between branches, on forces from r²SCAN", "program": "The DFT code, phono3py 4.13 and FourPhonon 1.3, with our own scripts for the force constants", "known_error": "In our test of r²SCAN near 300 K on 44 crystals that are bonded in three dimensions, it lay typically 13% above single crystals' measured values and 50% above polycrystals', and one in ten was off by a factor of 2."}, "notes": ["Ba and Sr are ordered here on sites with like surroundings, over which a real sample may mix them at random. The conductivity is the ordered model's. Scattering by disorder is left out, so the disordered alloy's may be several times lower, above all where it mixes unlike masses.", "The conductivity is a mean over directions, for the perfect lattice as it is at 0 K, whether or not that survives to this temperature.", "The force constants were fitted to the forces in 70 randomly displaced supercells, with Born charges found by perturbation theory with r²SCAN.", "The strongest bonds set the cubic forces' share, which says little of a loosely held atom.", "The carriers' medians are weighted by the heat that each mode carries, and that of the free path needn't be the product of the other two. These medians follow whichever modes still carry the heat, so more scattering can raise them.", "Branches are counted from the lowest at each wavevector.", "The phonons' mesh has 175 wavevectors, and a listed mode's share of the heat is that of all its equivalent wavevectors together. The modes nearest Γ also stand for the longer waves that the mesh misses, so their shares, and those of the lowest frequencies, depend on the mesh.", "Tunnelling between branches is in the conductivity, and is left out of the shares of the heat and of the medians.", "An element's sites are numbered in the order in which the structure lists them.", "Wavevectors q are in the reciprocal axes of the conventional cell.", "The remaining notes are on the crystal's structure and ground state.", "The gap in r²SCAN is typically 20 to 30% too narrow, by our tests."], "values": {"conductivity_W_per_m_K": 1.6, "conductivity_by_axis_W_per_m_K": {"a": 1.5, "b": 1.8, "c": 1.5}, "isotopically_pure_conductivity_W_per_m_K": 1.6, "conductivity_in_100_nm_grains_W_per_m_K": 1.4, "conductivity_by_axis_within_one_100_nm_grain_W_per_m_K": {"a": 1.3, "b": 1.6, "c": 1.2}, "frequency_below_which_heat_is_carried_in_100_nm_grains_cm-1": {"50%": 57, "90%": 231}, "percent_of_heat_by_the_lowest_three_branches_in_100_nm_grains": 64, "lattice_thermal_diffusivity_mm2_per_s": 0.76, "isochoric_heat_capacity_MJ_per_m3_K": 2.12, "heat_carriers": {"median_free_path_nm": 14, "median_speed_km_per_s": 2.6, "median_lifetime_ps": 4.9, "percent_of_heat_capacity_that_carries_half_the_heat": 0.66}, "frequency_below_which_heat_is_carried_cm-1": {"50%": 54, "90%": 192}, "percent_of_heat_by_frequency_cm-1": {"0 to 50": 44, "50 to 100": 35, "100 to 150": 7, "150 to 200": 4, "200 to 250": 3, "250 to 300": 2, "over 300": 4}, "percent_of_heat_by_branch": {"1": 25, "2": 25, "3": 20, "4": 2, "5": 3, "6": 1, "7 to 84": 24}, "modes_that_carry_the_most_heat": [{"branch": 3, "at": "q = (0, 0, 1/5)", "equivalent_wavevectors": 2, "frequency_cm-1": 37, "speed_km_per_s": 5.2, "lifetime_ps": 16, "percent_of_heat": 5.4}, {"branch": 3, "at": "q = (0, 1/5, 0)", "equivalent_wavevectors": 2, "frequency_cm-1": 54, "speed_km_per_s": 5.3, "lifetime_ps": 7.3, "percent_of_heat": 3.9}, {"branch": 2, "at": "q = (0, 1/5, 1/5)", "equivalent_wavevectors": 4, "frequency_cm-1": 37, "speed_km_per_s": 3.1, "lifetime_ps": 10, "percent_of_heat": 2.9}, {"branch": 2, "at": "q = (0, 1/5, 0)", "equivalent_wavevectors": 2, "frequency_cm-1": 27, "speed_km_per_s": 2.9, "lifetime_ps": 18, "percent_of_heat": 2.8}, {"branch": 3, "at": "q = (0, 1/5, 1/5)", "equivalent_wavevectors": 4, "frequency_cm-1": 61, "speed_km_per_s": 4.4, "lifetime_ps": 4.9, "percent_of_heat": 2.7}, {"branch": 1, "at": "q = (1/7, 0, 1/5)", "equivalent_wavevectors": 4, "frequency_cm-1": 31, "speed_km_per_s": 2.8, "lifetime_ps": 12, "percent_of_heat": 2.6}, {"branch": 1, "at": "q = (1/7, 1/5, 1/5)", "equivalent_wavevectors": 8, "frequency_cm-1": 41, "speed_km_per_s": 2.7, "lifetime_ps": 7.0, "percent_of_heat": 2.6}, {"branch": 1, "at": "q = (0, 1/5, 0)", "equivalent_wavevectors": 2, "frequency_cm-1": 26, "speed_km_per_s": 2.8, "lifetime_ps": 17, "percent_of_heat": 2.5}], "heat_capacity_weighted_anharmonic_linewidth_percent_of_frequency": 2.9, "cubic_forces_at_classical_thermal_displacements_percent_of_harmonic": 15, "four_phonon_percent_of_heat_carrying_phonons_scattering": 8, "tunnelling_percent_of_conductivity": 20}, "structure": {"cell": {"a": 5.754, "b": 7.335, "c": 9.818}, "sites": [["Ba", "4a", 0.0119, 0.0877, 0.4147], ["Sr", "4a", 0.0152, 0.2508, 0.8031], ["Si", "4a", 0.0152, 0.5261, 0.419], ["O", "4a", 0.0072, 0.4335, 0.5717], ["O", "4a", 0.0622, 0.7434, 0.4304], ["O", "4a", 0.228, 0.9759, 0.1593], ["O", "4a", 0.2345, 0.4371, 0.3357]], "relaxed_in": "r²SCAN", "starting_structure": "a guess, made by putting other elements into another crystal's structure, and relaxing or resizing it with learned potentials"}, "ground_state": {"method": "r²SCAN", "program": "dft", "energy_above_hull_meV_per_atom": 0, "magnetic_order": "none"}, "notes_on_the_results": {"notes": ["The conductivity would be 8% higher without four-phonon scattering, and unchanged in the relaxation-time approximation.", "Our own correction for the longest sound waves, which phono3py's mesh samples poorly, gives 15% of the conductivity.", "The grains' walls are taken to scatter every phonon. The conductivity in grains includes 0.33 W/(m K) of tunnelling, which was calculated again with the walls' scattering added to the modes' widths. The values by axis within one grain include tunnelling.", "Tunnelling isn't calculated again for the mean values without four-phonon scattering and with one isotope of each element, but is held at 0.33 W/(m K).", "By the fitted force constants, the lowest optical mode at Γ is 68 cm⁻¹, with 54% of its kinetic energy on Ba and 33% on O (16% on O2); and the lowest mode of the waves that double the cell, at q = (0, 0, 1/2), is 46 cm⁻¹, moving the atoms mostly along b, with 50% of its kinetic energy on Ba, 23% on Sr and 19% on O. A mode can be low because its atoms are heavy, so these shares needn't show which atom is held most loosely.", "A separate calculation of its harmonic spectrum, by frozen waves, found no imaginary mode at its own wavevectors."]}, "run_times": {"this_property": ["Drawing of randomly displaced supercells: 4 s on 4 vCPUs (AMD EPYC).", "r²SCAN single point, 74 runs: from 8 s (140 atoms, 1 k-point) to 42 s (140 atoms, 6 k-points) on 16 vCPUs (AMD EPYC), summing to 24 min.", "r²SCAN DFPT permittivity and Born charges with their ground state (28 atoms, 24 k-points, further k-points of its own for the field's response): 28 s on 16 vCPUs (AMD EPYC).", "phono3py and FourPhonon, phonon Boltzmann transport with three-phonon scattering and randomly sampled four-phonon processes, after a fit of force constants to given forces (28 atoms, 175 three-phonon q-points): 6.3 min on 16 vCPUs (AMD EPYC).", "Together these used 8.1 vCPU-hours."]}}